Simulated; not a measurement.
{"formula": "La3IrPt2Ga3", "space_group": "P-62m", "property": "orbital make-up of the electronic states", "method": {"name": "r²SCAN, with Löwdin's projections of the states", "program": "our DFT code", "known_error": "In our tests on 61 crystals, our DFT code and VASP agreed within 0.05 eV on a centre and 1 point on a share nine times in ten, but another choice of orbitals often changes a share by 10 to 60% of itself, and typically moves a centre by 0.1 eV, or by 0.3 for an early metal's d and 0.7 for a metal's p."}, "notes": ["Our DFT code projects the states on free atoms' orbitals, made orthogonal by Löwdin's method, and our own script averages over energy, so counts and shares are approximate.", "A shell's centre is the mean energy of the middle 80% of its filled states, over all its element's atoms, and its marks are the means around their 10% and 90% points. Its count includes its share of the bonds, so a formally empty shell has one too.", "Energies are from the Fermi level, and states are counted down to −12 eV, or −17 for La 5d, Ga 4s and Ga 4p. A shell may have gaps between its marks, so its centre is a mean and needn't be a level. Weight in a distant band can pull a mark far out, and the centre too.", "Densities of states are of both spins, and are converged to about 5%, except beside narrow peaks and in dips. Those at the Fermi level are averaged over about 0.1 eV, so beside a steep edge they take in its tail.", "The rest of the states lies in shells that aren't named, such as most elements' outer s, or in no orbital, as between the atoms. Most metals' empty p shells aren't projected on, so their neighbours' counts and shares take in part of that weight.", "The d shell of La is wide enough to take in part of the neighbours' states, so its weight in the filled states and at the Fermi level can be too high.", "The f shell of La is empty in the free atom, so its count is mixed in from other states, and its weight in the filled states and at the Fermi level depends much on the projection.", "These states are calculated without spin–orbit coupling, which would split Ir 5d and Pt 5d."], "values": {"filled_shells": {"La 5d": {"electrons_per_atom": 2.1, "centre_eV": -2.78, "lower_mark_eV": -5.9, "upper_mark_eV": -0.3}, "La 4f": {"electrons_per_atom": 0.2, "centre_eV": -2.11, "lower_mark_eV": -4.1, "upper_mark_eV": -0.2}, "Ir 5d": {"electrons_per_atom": 8.0, "centre_eV": -2.57, "lower_mark_eV": -4.4, "upper_mark_eV": -1.2}, "Pt 5d": {"electrons_per_atom": 8.9, "centre_eV": -3.47, "lower_mark_eV": -4.2, "upper_mark_eV": -2.5}, "Ga 4s": {"electrons_per_atom": 1.2, "centre_eV": -6.27, "lower_mark_eV": -8.7, "upper_mark_eV": -1.9}, "Ga 4p": {"electrons_per_atom": 2.1, "centre_eV": -2.77, "lower_mark_eV": -6.7, "upper_mark_eV": -0.3}}, "states_at_the_fermi_level_per_eV_per_atom": 0.51, "mean_states_per_eV_per_atom_in_ranges_from_the_fermi_level": {"−1.5 to 0 eV": 0.54, "−0.3 to 0 eV": 0.59, "0 to 0.3 eV": 0.52, "0 to 1.5 eV": 0.5}, "shares_at_the_fermi_level_percent": {"La 5d": 37, "Ga 4p": 32, "Ir 5d": 7, "La 4f": 6, "Pt 5d": 6, "Ga 4s": 2, "the rest": 10}, "states_at_the_fermi_level_per_eV_per_atom_of_its_element": {"La 5d": 0.56, "La 4f": 0.097, "Ir 5d": 0.34, "Pt 5d": 0.13, "Ga 4s": 0.032, "Ga 4p": 0.48}}, "structure": {"cell": {"a": 7.295, "c": 4.205}, "sites": [["La", "3f", 0.4139, 0, 0], ["Ir", "1a", 0, 0, 0], ["Pt", "2d", "1/3", "2/3", 0.5], ["Ga", "3g", 0.7769, 0, 0.5]], "relaxed_in": "r²SCAN", "starting_structure": "a guess, made by putting other elements into another crystal's structure, and relaxing or resizing it with learned potentials"}, "ground_state": {"method": "r²SCAN", "program": "our DFT code", "energy_above_hull_meV_per_atom": 0, "magnetic_order": "none"}, "notes_on_the_results": {"notes": ["Within 1.5 eV of the Fermi level the density of states, per eV and atom and averaged over about 0.1 eV, is highest (0.85) at −0.35 eV. It stays above half of that from −0.72 to +0.83 eV. Within 1.5 eV of the Fermi level it is lowest (0.20) at the upper end of that range."]}, "run_times": {"this_property": ["Our DFT code, r²SCAN single point with density of states (9 atoms, 324 k-points, 1,936-point k-mesh for the density of states): 31 s on 16 vCPUs (AMD EPYC)."]}}